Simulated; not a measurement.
{"material": "Pm-3m TbMg(100) on C2/m In₂Ge₂O₇(110)", "family": "metals on semiconductors and insulators", "design": {"substrate": "In2Ge2O7", "film": "TbMg", "fit": 1}, "method": "One abrupt interface between two stoichiometric slabs in vacuum, at 0 K, with the film strained to the substrate. Indices are on the axes of each space group's standard setting. Each crystal was relaxed beforehand in r²SCAN+rVV10 in VASP. The learned potential PET-MAD ranked its faces and endings, and with D3 chose the arrangement, and but for magnetic metals and some other magnets set the film's thinning and inner displacements and each slab's far face, which DFT holds as they are. r²SCAN+rVV10 in our DFT code (PAW, 480 eV, dipole correction) relaxed up to 6 Å on each side of the interface, and the same atoms of each slab alone, for up to three pairs of endings. The values are those of the pair with the highest work of separation less the cost of its two cuts, which is the potential's less what the bare slabs gain in DFT. Band edges are those of the unstrained bulk crystals in HSE06, plus any spin–orbit shift from r²SCAN in VASP, lined up by the atoms' potentials in each slab's middle, and followed to the interface along any field there.", "check_against_measurements": {"summary": "The barriers were compared with published measurements on 249 pairs, whatever face was measured and with a pair's two barriers related by its measured gap, and were 0.45 eV off for electrons and 0.53 for holes (root mean square), with the largest misses on wide gaps. Their differences between two substrates under one metal beat predicting none, though for electrons only narrowly without the gaps of over 5 eV, but those between two metals on one substrate didn't: they were 0.44 eV off against 0.38, though 70% of those measured at 0.2 eV or more had the right sign. The works were compared with those of 62 pairs, mostly from liquid drops on ceramics or glass and then raised by 28% (the median by which the solid metals' calculated surface energies exceed their liquids' measured surface tensions), and were 0.76 J/m² too high on average, most of all on nitrides, SiC and diamond, and their differences were worse than predicting none (1.04 against 0.54 J/m²). The dipole is unchecked. Where two metals' barriers were calculated to differ by 0.65 eV or more, the measured difference was typically a third of that, so a ranking of metals is the calculation's, and may not hold in real contacts. The 25 electron barriers that were calculated at 0.6 eV or less, with 1.5 eV or more for holes, were 0.5 eV too low on average. About a fifth of the library was added after this comparison: most of its magnets, ordered alloys and semimetals, every crystal of over 24 atoms, and those with Pr, Nd or a noble gas. Eleven electron barriers with those metals, seven of them Cr's, were then 0.77 eV off, or 0.43 without Cr on BN, which was 2.2 eV too low. Three more were stopped unfinished.", "properties": {"electron barrier": {"bar": "missed, with an error in a change of substrate of 0.63 eV, against a bar of 0.40 and 1.31 for predicting no change", "least_change_taken_as_resolved": "0.65 eV"}, "hole barrier": {"bar": "missed, with an error in a change of substrate of 0.80 eV, against a bar of 0.40 and 1.71 for predicting no change", "least_change_taken_as_resolved": "0.8 eV"}}, "failed": {"a barrier's change between two metals on one substrate": "an error of 0.44 eV, against a bar of 0.40 and 0.38 for predicting no change", "work of separation": "an error in a change of 1.04 J/m², against a bar of 0.45 and 0.54 for predicting no change"}}, "known_limit": "Against measurements of liquid metals on crystals with a gap, this method's works of separation did worse than predicting no change. They are those of ideal, clean faces, and can be many times the measured ones, above all on diamond, SiC and nitrides. Where our DFT code holds a lanthanide's 4f shell in the core, it uses pslibrary's PAW files with an added f projector. That projector was set by agreement with VASP, so a repeat in VASP isn't wholly independent.", "warnings": ["The 4f electrons of Tb are held in the core, as for a trivalent atom, by pslibrary's PAW files with an added f projector that was set by agreement with VASP.", "Nothing tests how far the two crystals would react in time, or whether this interface could be grown. Other faces, endings or oxygen contents can give very different values."], "caution": "Some of these results are doubtful; see the notes after them.", "substrate": {"formula": "In2Ge2O7", "space_group": "C2/m", "lattice_lengths_A": [6.693, 8.808, 4.938], "face": "(110)", "cells_in_the_ending": 1, "outer_planes_before_relaxing": "O₂, In at 0.5 Å, Ge at 0.9 Å, O at 1.8 Å", "on_the_relaxed_bare_face": "each element's outermost atom lies at a depth of 0.0 Å for O, 0.8 Å for In and 1.0 Å for Ge", "hse06_gap_eV": 3.88, "r2scan_rvv10_gap_without_spin_orbit_coupling_eV": 2.72, "spin_orbit_coupling_included": true, "bare_ionisation_energy_eV": 8.88, "bare_electron_affinity_eV": 5.01}, "film": {"formula": "TbMg", "space_group": "Pm-3m", "lattice_lengths_A": [3.788, 3.788, 3.788], "face": "(100)", "cells_in_the_ending": 1, "outer_planes_before_relaxing": "Tb, Mg at 1.9 Å", "on_the_relaxed_bare_face": "each element's outermost atom lies at a depth of 0.0 Å for Tb and 1.7 Å for Mg", "note": "The lattice lengths are the unstrained crystal's, and the bare levels the strained film's.", "bare_work_function_eV": 2.94}, "fit": "7 cells of TbMg(100) on 4 of In₂Ge₂O₇(110), with [011] along [1-10], in 108.3 Å² and 232 atoms; the film is strained by +4.7% and +3.0% in the plane and −4.2% along its normal", "values": {"electron_barrier_eV": -0.29, "hole_barrier_eV": 4.17, "work_of_separation_J_per_m2": 4.1, "shortest_distance_across_A": 2.05, "interface_dipole_eV": -1.78}, "standard_errors": {"electron_barrier_eV": 0.29, "hole_barrier_eV": 0.29, "interface_dipole_eV": 0.29}, "definitions": {"electron_barrier_eV": "The substrate's conduction edge less the Fermi level.", "hole_barrier_eV": "The Fermi level less the substrate's valence edge.", "work_of_separation_J_per_m2": "The energy to part the interface into two relaxed slabs, with the film still strained.", "shortest_distance_across_A": "The shortest distance between an atom of the substrate and one of the film.", "interface_dipole_eV": "How far joining raises the film's levels against the substrate's, from where a common vacuum level puts them.", "standard_errors": "Rough allowances for tied endings, a field in a slab, charge in r²SCAN's bands or a semimetal's gap on the k-mesh. They aren't statistical, and leave out the method's own error."}, "search": ["the learned potential PET-MAD, with D3's dispersion, relaxed 32 placings of 2 pairs of endings, and has a work of separation of 4.02 J/m² for this one", "In₂Ge₂O₇ ends, before relaxing and in one cell of its face, in O₂, In at 0.5 Å, Ge at 0.9 Å, O at 1.8 Å", "TbMg ends, before relaxing and in one cell of its face, in Tb, Mg at 1.9 Å", "the potential has no spin, and was given Y in place of Tb"], "other_endings": ["in the same DFT with TbMg ending in Mg, Tb at 1.9 Å, which ranks 0.24 J/m² behind: electron barrier −0.41 eV, hole barrier 4.29 eV, dipole −0.97 eV and work of separation 3.87 J/m², with a bare work function of 3.63 eV for TbMg and Mg–O nearest across (its joined cell's furthest atom, of O, moved 2.78 Å; less sure, for charge in r²SCAN's own bands, a negative barrier, a rearranged joined cell and the start of a reaction or of mixing)"], "bonding": "shortest distance across 2.05 Å (Mg–O, the film's atom first); contacts within 1.17 times their covalent radii and 0.7 Å of both atoms' shortest: Mg–O 1.8 per nm² at 2.05 Å, Tb–O 17.5 per nm² at 2.11–2.70 Å", "structure": {"cell_A": [[-0.714, 5.485, 0.0], [-19.754, 0.0, 0.0], [0.0, 0.0, 48.0]], "symbols": "O O In Ge O O O Ge In O O O O In Ge O O O Ge In O O O O In Ge O O O Ge In O O O O In Ge O O O Ge In O O O O In Ge O O O Ge In O O O O In Ge O O O Ge In O O O O In Ge O O O Ge In O O O O In Ge O O O Ge In O O O O In Ge O O O Ge In O O O O In Ge O O O Ge In O O O O In Ge O O O Ge In O O O O In Ge O O O Ge In O O O O In Ge O O O Ge In O O O O In Ge O O O Ge In O O O O In Ge O O O Ge In O O O O In Ge O O O Ge In O O Mg Tb Mg Tb Mg Tb Mg Tb Mg Tb Mg Tb Mg Tb Mg Tb Mg Tb Mg Tb Mg Tb Mg Tb Mg Tb Mg Tb Mg Tb Mg Tb Mg Tb Mg Tb Mg Tb Mg Tb Mg Tb Mg Tb Mg Tb Mg Tb Mg Tb Mg Tb Mg Tb Mg Tb", "substrate_atoms": 176, "positions_from_the_learned_potential_A": [[-14.99, 2.61, 6.85], [-11.85, 0.14, 7.11], [-13.56, 3.89, 7.63], [-11.02, 1.52, 7.83], [-12.19, 2.59, 8.66], [-9.91, 0.96, 9.07], [-14.2, 4.07, 9.6], [-15.13, 5.36, 10.36], [-12.75, 2.87, 10.73], [-13.47, 0.97, 11.36], [-11.59, 4.68, 11.16], [-13.95, 3.91, 12.22], [-11.31, 2.07, 12.24], [-12.02, 0.14, 12.77], [-10.34, 3.22, 13.14], [-11.31, 4.42, 13.98], [-14.49, 2.31, 14.37], [-12.73, 0.2, 14.77], [-13.7, 1.39, 15.61], [-12.02, 4.48, 15.98], [-12.73, 2.55, 16.51], [-10.09, 0.71, 16.53], [-12.52, 0.01, 17.47], [-10.6, 3.66, 17.49], [-11.3, 1.73, 18.02], [-14.57, 4.81, 18.39], [-14.82, 0.53, 19.23], [-13.77, 3.9, 19.62], [-12.01, 1.78, 20.02], [-12.98, 2.98, 20.86], [-10.59, 0.58, 21.23], [-12.01, 4.14, 21.76], [-14.31, 2.3, 21.78], [-11.67, 1.45, 22.9], [-14.84, 5.27, 22.76], [-10.64, 3.34, 23.23], [-13.16, 0.96, 23.62], [-13.96, 2.34, 24.34], [-12.75, 0.12, 25.15], [-11.02, 3.99, 25.35], [-12.05, 5.21, 26.08], [-14.31, 2.32, 26.42], [-10.53, 1.02, 26.99], [-12.79, 4.39, 27.51], [-10.05, 2.61, 6.85], [-6.91, 0.14, 7.11], [-8.62, 3.89, 7.63], [-6.08, 1.52, 7.83], [-7.25, 2.59, 8.66], [-4.97, 0.96, 9.07], [-9.26, 4.07, 9.6], [-10.19, 5.36, 10.36], [-7.81, 2.87, 10.73], [-8.54, 0.97, 11.36], [-6.65, 4.68, 11.16], [-9.01, 3.91, 12.22], [-6.37, 2.07, 12.24], [-7.08, 0.14, 12.77], [-5.4, 3.22, 13.14], [-6.37, 4.42, 13.98], [-9.55, 2.31, 14.37], [-7.79, 0.2, 14.77], [-8.76, 1.39, 15.61], [-7.08, 4.48, 15.98], [-7.79, 2.55, 16.51], [-5.15, 0.71, 16.53], [-7.58, 0.01, 17.47], [-5.66, 3.66, 17.49], [-6.37, 1.73, 18.02], [-9.63, 4.81, 18.39], [-9.88, 0.53, 19.23], [-8.84, 3.9, 19.62], [-7.07, 1.78, 20.02], [-8.04, 2.98, 20.86], [-5.65, 0.58, 21.23], [-7.07, 4.14, 21.76], [-9.38, 2.3, 21.78], [-6.84, 1.51, 22.93], [-9.91, 5.25, 22.72], [-5.67, 3.37, 23.2], [-8.31, 0.87, 23.64], [-9.21, 2.16, 24.39], [-8.5, 5.32, 25.03], [-6.5, 3.77, 25.26], [-6.05, 0.09, 25.7], [-8.84, 3.29, 26.15], [-4.78, 4.86, 28.55], [-7.51, 5.37, 27.45], [-5.11, 2.61, 6.85], [-1.97, 0.14, 7.11], [-3.68, 3.89, 7.63], [-1.14, 1.52, 7.83], [-2.31, 2.59, 8.66], [-19.79, 0.96, 9.07], [-4.33, 4.07, 9.6], [-5.25, 5.36, 10.36], [-2.87, 2.87, 10.73], [-3.6, 0.97, 11.36], [-1.71, 4.68, 11.16], [-4.07, 3.91, 12.22], [-1.44, 2.07, 12.24], [-2.14, 0.14, 12.77], [-0.46, 3.22, 13.14], [-1.44, 4.42, 13.98], [-4.61, 2.31, 14.37], [-2.85, 0.2, 14.77], [-3.82, 1.39, 15.61], [-2.14, 4.48, 15.98], [-2.85, 2.55, 16.51], [-0.21, 0.71, 16.53], [-2.64, 0.01, 17.47], [-0.72, 3.66, 17.49], [-1.43, 1.73, 18.02], [-4.69, 4.81, 18.39], [-4.95, 0.53, 19.23], [-3.9, 3.9, 19.62], [-2.13, 1.78, 20.02], [-3.11, 2.98, 20.86], [-0.71, 0.58, 21.23], [-2.13, 4.14, 21.76], [-4.44, 2.3, 21.78], [-1.85, 1.51, 22.94], [-4.91, 5.29, 22.91], [-0.66, 3.36, 23.26], [-3.28, 0.96, 23.82], [-4.21, 2.36, 24.33], [-2.8, 0.39, 25.46], [-1.13, 4.42, 25.0], [-2.68, 4.18, 25.85], [-4.92, 2.65, 26.36], [-2.08, 4.94, 27.49], [-1.0, 2.25, 27.23], [-19.93, 2.61, 6.85], [-16.78, 0.14, 7.11], [-18.5, 3.89, 7.63], [-15.96, 1.52, 7.83], [-17.13, 2.59, 8.66], [-14.85, 0.96, 9.07], [-19.14, 4.07, 9.6], [-20.06, 5.36, 10.36], [-17.69, 2.87, 10.73], [-18.41, 0.97, 11.36], [-16.53, 4.68, 11.16], [-18.89, 3.91, 12.22], [-16.25, 2.07, 12.24], [-16.96, 0.14, 12.77], [-15.28, 3.22, 13.14], [-16.25, 4.42, 13.98], [-19.43, 2.31, 14.37], [-17.66, 0.2, 14.77], [-18.64, 1.39, 15.61], [-16.96, 4.48, 15.98], [-17.66, 2.55, 16.51], [-15.03, 0.71, 16.53], [-17.46, 0.01, 17.47], [-15.54, 3.66, 17.49], [-16.24, 1.73, 18.02], [-19.5, 4.81, 18.39], [-19.76, 0.53, 19.23], [-18.71, 3.9, 19.62], [-16.95, 1.78, 20.02], [-17.92, 2.98, 20.86], [-15.53, 0.58, 21.23], [-16.95, 4.14, 21.76], [-19.25, 2.3, 21.78], [-16.67, 1.58, 22.83], [-19.62, 5.23, 22.5], [-15.55, 3.33, 23.22], [-18.09, 0.82, 23.55], [-19.07, 1.96, 24.47], [-18.12, 5.09, 24.69], [-15.99, 3.47, 25.39], [-17.26, 4.48, 26.04], [-19.36, 0.94, 26.35], [-15.78, 0.26, 27.11], [-18.05, 3.44, 27.25], [-0.26, 1.58, 41.15], [-0.62, 4.32, 39.31], [-0.26, 1.58, 37.48], [-0.62, 4.32, 35.68], [-0.27, 1.58, 33.87], [-0.69, 4.24, 32.03], [-19.9, 1.43, 30.32], [-20.05, 3.98, 28.18], [-3.39, 3.93, 41.15], [-3.04, 1.19, 39.31], [-3.39, 3.93, 37.48], [-3.04, 1.19, 35.68], [-3.39, 3.93, 33.87], [-2.99, 1.27, 32.03], [-3.58, 4.03, 29.97], [-2.77, 1.08, 27.79], [-8.93, 3.15, 41.15], [-8.58, 0.4, 39.31], [-8.93, 3.15, 37.48], [-8.58, 0.41, 35.68], [-8.94, 3.15, 33.87], [-8.51, 0.43, 32.0], [-9.19, 3.15, 30.37], [-8.66, 0.54, 28.2], [-5.81, 0.8, 41.15], [-6.17, 3.54, 39.31], [-5.81, 0.8, 37.48], [-6.17, 3.54, 35.68], [-5.81, 0.8, 33.87], [-6.2, 3.61, 32.16], [-5.7, 1.01, 30.34], [-6.57, 3.77, 28.62], [-14.48, 2.36, 41.15], [-14.84, 5.11, 39.31], [-14.48, 2.37, 37.48], [-14.84, 5.11, 35.68], [-14.48, 2.37, 33.87], [-14.82, 5.1, 32.07], [-14.47, 2.37, 30.31], [-14.72, 5.1, 28.37], [-11.35, 0.01, 41.15], [-11.71, 2.76, 39.31], [-11.35, 0.02, 37.48], [-11.71, 2.76, 35.68], [-11.35, 0.01, 33.87], [-11.78, 2.7, 32.09], [-11.99, 5.44, 30.42], [-11.65, 2.62, 28.18], [-17.6, 4.71, 41.15], [-17.25, 1.97, 39.31], [-17.6, 4.72, 37.48], [-17.25, 1.97, 35.68], [-17.61, 4.72, 33.87], [-17.23, 1.91, 32.08], [-17.56, 4.62, 30.45], [-17.03, 1.78, 28.29]], "relaxed_positions_A": [[-14.99, 2.61, 6.85], [-11.85, 0.14, 7.11], [-13.56, 3.89, 7.63], [-11.02, 1.52, 7.83], [-12.19, 2.59, 8.66], [-9.91, 0.96, 9.07], [-14.2, 4.07, 9.6], [-15.13, 5.36, 10.36], [-12.75, 2.87, 10.73], [-13.47, 0.97, 11.36], [-11.59, 4.68, 11.16], [-13.95, 3.91, 12.22], [-11.31, 2.07, 12.24], [-12.02, 0.14, 12.77], [-10.34, 3.22, 13.14], [-11.31, 4.42, 13.98], [-14.49, 2.31, 14.37], [-12.73, 0.2, 14.77], [-13.7, 1.39, 15.61], [-12.02, 4.48, 15.98], [-12.73, 2.55, 16.51], [-10.09, 0.71, 16.53], [-12.52, 0.01, 17.47], [-10.6, 3.66, 17.49], [-11.3, 1.73, 18.02], [-14.57, 4.81, 18.39], [-14.82, 0.53, 19.23], [-13.77, 3.9, 19.62], [-12.01, 1.78, 20.02], [-12.98, 2.98, 20.86], [-10.59, 0.58, 21.23], [-12.01, 4.14, 21.76], [-14.31, 2.3, 21.78], [-11.72, 1.53, 22.87], [-14.8, 5.26, 22.7], [-10.63, 3.34, 23.32], [-13.17, 0.93, 23.64], [-14.06, 2.21, 24.43], [-12.65, -0.11, 24.99], [-11.09, 3.73, 25.51], [-12.01, 5.12, 26.05], [-14.34, 2.34, 26.57], [-10.35, 0.92, 26.78], [-12.75, 4.44, 27.53], [-10.05, 2.61, 6.85], [-6.91, 0.14, 7.11], [-8.62, 3.89, 7.63], [-6.08, 1.52, 7.83], [-7.25, 2.59, 8.66], [-4.97, 0.96, 9.07], [-9.26, 4.07, 9.6], [-10.19, 5.36, 10.36], [-7.81, 2.87, 10.73], [-8.54, 0.97, 11.36], [-6.65, 4.68, 11.16], [-9.01, 3.91, 12.22], [-6.37, 2.07, 12.24], [-7.08, 0.14, 12.77], [-5.4, 3.22, 13.14], [-6.37, 4.42, 13.98], [-9.55, 2.31, 14.37], [-7.79, 0.2, 14.77], [-8.76, 1.39, 15.61], [-7.08, 4.48, 15.98], [-7.79, 2.55, 16.51], [-5.15, 0.71, 16.53], [-7.58, 0.01, 17.47], [-5.66, 3.66, 17.49], [-6.37, 1.73, 18.02], [-9.63, 4.81, 18.39], [-9.88, 0.53, 19.23], [-8.84, 3.9, 19.62], [-7.07, 1.78, 20.02], [-8.04, 2.98, 20.86], [-5.65, 0.58, 21.23], [-7.07, 4.14, 21.76], [-9.38, 2.3, 21.78], [-6.8, 1.45, 22.9], [-9.93, 5.27, 22.82], [-5.65, 3.35, 23.16], [-8.27, 0.94, 23.72], [-9.1, 2.33, 24.39], [-8.54, 5.55, 25.26], [-6.5, 3.79, 25.07], [-5.96, 0.08, 25.56], [-8.44, 3.12, 26.25], [-4.85, 5.19, 29.6], [-7.07, 5.18, 27.36], [-5.11, 2.61, 6.85], [-1.97, 0.14, 7.11], [-3.68, 3.89, 7.63], [-1.14, 1.52, 7.83], [-2.31, 2.59, 8.66], [-19.79, 0.96, 9.07], [-4.33, 4.07, 9.6], [-5.25, 5.36, 10.36], [-2.87, 2.87, 10.73], [-3.6, 0.97, 11.36], [-1.71, 4.68, 11.16], [-4.07, 3.91, 12.22], [-1.44, 2.07, 12.24], [-2.14, 0.14, 12.77], [-0.46, 3.22, 13.14], [-1.44, 4.42, 13.98], [-4.61, 2.31, 14.37], [-2.85, 0.2, 14.77], [-3.82, 1.39, 15.61], [-2.14, 4.48, 15.98], [-2.85, 2.55, 16.51], [-0.21, 0.71, 16.53], [-2.64, 0.01, 17.47], [-0.72, 3.66, 17.49], [-1.43, 1.73, 18.02], [-4.69, 4.81, 18.39], [-4.95, 0.53, 19.23], [-3.9, 3.9, 19.62], [-2.13, 1.78, 20.02], [-3.11, 2.98, 20.86], [-0.71, 0.58, 21.23], [-2.13, 4.14, 21.76], [-4.44, 2.3, 21.78], [-1.82, 1.52, 22.95], [-4.88, 5.31, 22.85], [-0.69, 3.37, 23.33], [-3.26, 0.99, 23.81], [-4.16, 2.4, 24.31], [-2.82, 0.41, 25.48], [-1.27, 4.33, 25.17], [-2.9, 4.17, 25.93], [-5.08, 2.5, 26.3], [-2.49, 4.74, 27.7], [-1.21, 2.18, 27.35], [-19.93, 2.61, 6.85], [-16.78, 0.14, 7.11], [-18.5, 3.89, 7.63], [-15.96, 1.52, 7.83], [-17.13, 2.59, 8.66], [-14.85, 0.96, 9.07], [-19.14, 4.07, 9.6], [-20.06, 5.36, 10.36], [-17.69, 2.87, 10.73], [-18.41, 0.97, 11.36], [-16.53, 4.68, 11.16], [-18.89, 3.91, 12.22], [-16.25, 2.07, 12.24], [-16.96, 0.14, 12.77], [-15.28, 3.22, 13.14], [-16.25, 4.42, 13.98], [-19.43, 2.31, 14.37], [-17.66, 0.2, 14.77], [-18.64, 1.39, 15.61], [-16.96, 4.48, 15.98], [-17.66, 2.55, 16.51], [-15.03, 0.71, 16.53], [-17.46, 0.01, 17.47], [-15.54, 3.66, 17.49], [-16.24, 1.73, 18.02], [-19.5, 4.81, 18.39], [-19.76, 0.53, 19.23], [-18.71, 3.9, 19.62], [-16.95, 1.78, 20.02], [-17.92, 2.98, 20.86], [-15.53, 0.58, 21.23], [-16.95, 4.14, 21.76], [-19.25, 2.3, 21.78], [-16.67, 1.56, 22.82], [-19.67, 5.21, 22.53], [-15.52, 3.34, 23.26], [-18.11, 0.88, 23.52], [-19.08, 2.01, 24.47], [-18.27, 5.18, 24.74], [-16.04, 3.57, 25.32], [-17.31, 4.52, 26.01], [-19.49, 0.97, 26.29], [-15.89, 0.3, 27.06], [-18.19, 3.51, 27.17], [-0.18, 1.54, 41.0], [-0.54, 4.29, 39.17], [-0.18, 1.55, 37.33], [-0.54, 4.29, 35.54], [-0.18, 1.55, 33.72], [-0.57, 4.2, 31.96], [-19.86, 1.42, 30.25], [-20.21, 3.99, 28.13], [-3.31, 3.89, 41.0], [-2.95, 1.15, 39.17], [-3.31, 3.9, 37.33], [-2.95, 1.15, 35.54], [-3.31, 3.9, 33.72], [-2.91, 1.21, 31.87], [-3.27, 3.96, 30.06], [-2.88, 1.09, 28.07], [-8.85, 3.11, 41.0], [-8.5, 0.37, 39.17], [-8.85, 3.11, 37.33], [-8.5, 0.37, 35.54], [-8.85, 3.11, 33.72], [-8.41, 0.43, 31.79], [-9.09, 3.16, 30.14], [-8.36, 0.48, 27.88], [-5.72, 0.76, 41.0], [-6.08, 3.5, 39.17], [-5.72, 0.76, 37.33], [-6.08, 3.5, 35.54], [-5.73, 0.76, 33.72], [-6.1, 3.53, 32.06], [-5.62, 0.93, 30.29], [-6.31, 3.74, 28.75], [-14.39, 2.33, 41.0], [-14.75, 5.07, 39.17], [-14.39, 2.33, 37.33], [-14.75, 5.07, 35.54], [-14.4, 2.33, 33.72], [-14.75, 5.09, 31.92], [-14.39, 2.38, 30.14], [-14.74, 5.15, 28.23], [-11.26, -0.03, 41.0], [-11.62, 2.72, 39.17], [-11.27, -0.02, 37.33], [-11.62, 2.72, 35.54], [-11.27, -0.02, 33.72], [-11.69, 2.66, 31.91], [-11.89, 5.37, 30.14], [-11.41, 2.63, 27.79], [-17.52, 4.68, 41.0], [-17.17, 1.93, 39.17], [-17.52, 4.68, 37.33], [-17.17, 1.94, 35.54], [-17.52, 4.68, 33.72], [-17.14, 1.91, 31.95], [-17.55, 4.63, 30.35], [-17.09, 1.88, 28.21]], "largest_force_eV_per_A": 0.073}, "notes_on_the_results": {"warnings": ["The Fermi level has reached r²SCAN's own conduction band, whose carriers hold it back, so the barriers are less sure. The edges are read just behind the relaxed atoms.", "A negative barrier's size isn't reliable, since the edges were corrected after the charge had settled, and the k-mesh misses the band's extremum. It means that there is little or no barrier, and that the other is about the gap.", "The joined cell has rearranged, moving an atom of O in In₂Ge₂O₇ by 3.1 Å, and another search could end elsewhere.", "The crystals have begun to react or mix, and the values include that. These atoms have lost at least half of their shortest bonds to their own crystal, and are bonded to the other: 1 O of In₂Ge₂O₇ (from Ge to Mg), 1 In of In₂Ge₂O₇ (from O to Tb) and 1 O of In₂Ge₂O₇ (from Ge to Tb)."]}, "run_times": ["structure search with the learned potential PET-MAD and D3 (232 atoms): 1,057 s on 16 vCPUs (AMD EPYC).", "r²SCAN+rVV10 potentials and edges of a bulk crystal in our DFT code (11 atoms): 6 s on 16 vCPUs (AMD EPYC).", "HSE06 band edges of a bulk crystal in our DFT code (11 atoms): 14 s on 16 vCPUs (Intel Xeon).", "r²SCAN+rVV10 relaxation of a slab in our DFT code, 7 runs (56 to 232 atoms): 58 to 3,956 s each on 16 vCPUs (Intel Xeon).", "r²SCAN+rVV10 single point of a slab in our DFT code, 2 runs (232 atoms): 302 to 340 s each on 60 vCPUs (AMD EPYC, Intel Xeon).", "r²SCAN+rVV10 single point of a slab in our DFT code, 3 runs (56 to 176 atoms): 85 to 298 s each on 16 vCPUs (Intel Xeon)."]}